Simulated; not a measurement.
{"material": "Pna2₁ CdP₂(100) on F-43m ZnTe(110)", "family": "junctions of semiconductors and insulators", "design": {"substrate": "ZnTe", "film": "CdP2", "fit": 1}, "method": "One abrupt interface between two stoichiometric slabs in vacuum, at 0 K, with the film strained to the substrate. Indices are on the axes of each space group's standard setting. Each crystal was relaxed beforehand in r²SCAN+rVV10 in VASP. The learned potential PET-MAD ranked its faces and endings, and with D3 chose the arrangement, and but for magnetic metals and some other magnets set the film's thinning and inner displacements and each slab's far face, which DFT holds as they are. r²SCAN+rVV10 in our DFT code (PAW, 480 eV, dipole correction) relaxed up to 6 Å on each side of the interface, and the same atoms of each slab alone, for up to three pairs of endings. The values are those of the pair with the highest work of separation less the cost of its two cuts, which is the potential's less what the bare slabs gain in DFT. Band edges are those of the unstrained bulk crystals in HSE06, plus any spin–orbit shift from r²SCAN in VASP, lined up by the atoms' potentials in each slab's middle, and followed to the interface along any field there.", "check_against_measurements": {"summary": "The valence offsets were compared with published measurements on 103 pairs, whatever face was measured, and the conduction offsets on 40, many of them derived from measured gaps. They were 0.91 and 0.93 eV off (root mean square). Half of the valence offsets were within 0.38 eV, but 19 missed by over 1 eV, and the worst by 3.9 eV. Sorted afterwards, those with a face that is said to be made neutral by a partly filled plane, or with a warning of a field, did no better than predicting no change, and those with a gap of over 6 eV were about 1.2 eV off. The work and the dipole are unchecked. About a fifth of the library was added after this comparison: most of its magnets, ordered alloys and semimetals, every crystal of over 24 atoms, and those with Pr, Nd or a noble gas.", "properties": {"valence offset": {"bar": "missed, with a mean error in a change of 0.92 eV, against a bar of 0.35 and 1.76 for predicting no change", "least_change_taken_as_resolved": "0.95 eV"}, "conduction offset": {"bar": "missed, with a mean error in a change of 0.70 eV, against a bar of 0.35 and 1.42 for predicting no change", "least_change_taken_as_resolved": "0.95 eV"}}}, "known_limit": "Our DFT code often warns that a k-mesh, which is shifted off Γ, lacks the crystal's symmetry. For 107 bulk crystals with that warning, the HSE06 gaps were within 0.1 eV of VASP's. Its effect on the slabs is untested.", "warnings": ["Nothing tests how far the two crystals would react in time, or whether this interface could be grown. Other faces, endings or oxygen contents can give very different values."], "substrate": {"formula": "ZnTe", "space_group": "F-43m", "lattice_lengths_A": [6.085, 6.085, 6.085], "face": "(110)", "cells_in_the_ending": 1, "outer_planes_before_relaxing": "ZnTe, ZnTe at 2.2 Å", "on_the_relaxed_bare_face": "each element's outermost atom lies at a depth of 0.0 Å for Te and 0.7 Å for Zn", "hse06_gap_eV": 2.03, "r2scan_rvv10_gap_without_spin_orbit_coupling_eV": 1.83, "spin_orbit_coupling_included": true, "bare_ionisation_energy_eV": 5.37, "bare_electron_affinity_eV": 3.34}, "film": {"formula": "CdP2", "space_group": "Pna2_1", "lattice_lengths_A": [9.919, 5.402, 5.17], "face": "(100)", "cells_in_the_ending": 1, "outer_planes_before_relaxing": "Cd, P at 0.3 Å, P₂ at 1.5 Å, P at 2.7 Å", "on_the_relaxed_bare_face": "each element's outermost atom lies at a depth of 0.0 Å for P and 0.2 Å for Cd", "note": "The lattice lengths are the unstrained crystal's, and the bare levels the strained film's.", "hse06_gap_eV": 2.12, "r2scan_rvv10_gap_without_spin_orbit_coupling_eV": 1.6, "spin_orbit_coupling_included": true, "bare_ionisation_energy_eV": 4.96, "bare_electron_affinity_eV": 2.85}, "fit": "6 cells of CdP₂(100) on 6 of ZnTe(110), with [010] along [1-1-1], in 157.1 Å² and 252 atoms; the film is strained by −2.5% and −3.9% in the plane and +2.8% along its normal", "values": {"valence_offset_eV": 0.25, "conduction_offset_eV": 0.33, "work_of_separation_J_per_m2": 0.33, "shortest_distance_across_A": 2.43, "interface_dipole_eV": -0.16, "alignment": "staggered (type II), with the lower conduction edge in ZnTe and the higher valence edge in CdP₂"}, "standard_errors": {}, "definitions": {"valence_offset_eV": "The film's valence edge less the substrate's.", "conduction_offset_eV": "The film's conduction edge less the substrate's.", "work_of_separation_J_per_m2": "The energy to part the interface into two relaxed slabs, with the film still strained.", "shortest_distance_across_A": "The shortest distance between an atom of the substrate and one of the film.", "interface_dipole_eV": "How far joining raises the film's levels against the substrate's, from where a common vacuum level puts them."}, "search": ["the learned potential PET-MAD, with D3's dispersion, relaxed 32 placings, and has a work of separation of 0.40 J/m² for this one", "ZnTe ends, before relaxing and in one cell of its face, in ZnTe, ZnTe at 2.2 Å", "CdP₂ ends, before relaxing and in one cell of its face, in Cd, P at 0.3 Å, P₂ at 1.5 Å, P at 2.7 Å"], "other_endings": [], "bonding": "shortest distance across 2.43 Å (P–Zn, the film's atom first); contacts within 1.17 times their covalent radii and 0.7 Å of both atoms' shortest: P–Zn 1.3 per nm² at 2.43–2.46 Å, Cd–Te 3.2 per nm² at 2.82–3.29 Å", "structure": {"cell_A": [[8.606, 6.085, 0.0], [-8.606, 12.171, 0.0], [0.0, 0.0, 51.2]], "symbols": "Zn Te Zn Te Zn Te Zn Te Zn Te Zn Te Zn Te Zn Te Zn Te Zn Te Zn Te Zn Te Zn Te Zn Te Zn Te Zn Te Zn Te Zn Te Zn Te Zn Te Zn Te Zn Te Zn Te Zn Te Zn Te Zn Te Zn Te Zn Te Zn Te Zn Te Zn Te Zn Te Zn Te Zn Te Zn Te Zn Te Zn Te Zn Te Zn Te Zn Te Zn Te Zn Te Zn Te Zn Te Zn Te Zn Te Zn Te Zn Te Zn Te Zn Te Zn Te Zn Te Zn Te Zn Te Cd P P P P Cd Cd P P P P Cd Cd P P P P Cd Cd P P P P Cd Cd P P P P Cd Cd P P P P Cd Cd P P P P Cd Cd P P P P Cd Cd P P P P Cd Cd P P P P Cd Cd P P P P Cd Cd P P P P Cd Cd P P P P Cd Cd P P P P Cd Cd P P P P Cd Cd P P P P Cd Cd P P P P Cd Cd P P P P Cd Cd P P P P Cd Cd P P P P Cd Cd P P P P Cd Cd P P P P Cd Cd P P P P Cd Cd P P P P Cd", "substrate_atoms": 108, "positions_from_the_learned_potential_A": [[4.3, 11.7, 7.33], [-2.15, 10.49, 6.61], [-2.15, 9.14, 8.87], [-4.31, 7.61, 8.97], [-4.3, 12.16, 11.12], [-2.15, 10.63, 11.07], [-2.15, 9.13, 13.24], [-4.3, 7.61, 13.24], [4.3, 12.17, 15.39], [-2.15, 10.65, 15.39], [-2.15, 9.13, 17.54], [-4.3, 7.61, 17.54], [-4.31, 6.11, 19.69], [-2.14, 10.68, 19.68], [-2.01, 9.21, 21.82], [-4.19, 7.68, 21.84], [4.36, 11.71, 23.39], [-1.88, 10.62, 24.04], [-4.31, 11.7, 7.33], [-2.15, 16.57, 6.61], [-2.15, 15.23, 8.87], [-4.31, 13.7, 8.97], [4.3, 6.07, 11.12], [-2.15, 16.72, 11.07], [-2.15, 15.21, 13.24], [-4.3, 13.69, 13.24], [-4.3, 12.17, 15.39], [-2.15, 16.73, 15.39], [-2.15, 15.21, 17.54], [-4.3, 13.69, 17.54], [-4.32, 12.19, 19.7], [6.44, 4.59, 19.64], [-2.14, 15.15, 21.69], [-4.28, 13.61, 21.92], [-4.15, 12.06, 24.16], [-2.16, 16.47, 23.92], [-0.01, 17.79, 7.33], [2.15, 4.4, 6.61], [2.15, 3.06, 8.87], [-0.0, 1.53, 8.97], [0.0, 6.07, 11.12], [2.15, 4.55, 11.07], [2.15, 3.04, 13.24], [-0.0, 1.52, 13.24], [0.0, 0.0, 15.39], [2.15, 4.56, 15.39], [2.15, 3.04, 17.54], [-0.0, 1.52, 17.54], [0.02, 18.22, 19.64], [2.14, 4.54, 19.71], [2.22, 3.0, 21.87], [0.01, 1.58, 21.74], [-0.09, 17.85, 23.32], [2.05, 4.81, 23.83], [-0.01, 5.62, 7.33], [2.15, 10.49, 6.61], [2.15, 9.14, 8.87], [-0.0, 7.61, 8.97], [0.0, 12.16, 11.12], [2.15, 10.63, 11.07], [2.15, 9.13, 13.24], [0.0, 7.61, 13.24], [-0.0, 6.09, 15.39], [2.15, 10.65, 15.39], [2.15, 9.13, 17.54], [-0.0, 7.61, 17.54], [0.02, 6.12, 19.74], [2.15, 10.64, 19.71], [2.03, 9.13, 21.88], [-0.06, 7.52, 22.02], [-0.38, 5.96, 24.27], [2.05, 10.81, 23.96], [-0.01, 11.7, 7.33], [-6.46, 10.49, 6.61], [-6.46, 9.14, 8.87], [-0.0, 13.7, 8.97], [0.0, 18.25, 11.12], [-6.45, 10.63, 11.07], [2.15, 15.21, 13.24], [0.0, 13.69, 13.24], [-0.0, 12.17, 15.39], [-6.45, 10.65, 15.39], [2.15, 15.21, 17.54], [0.0, 13.69, 17.54], [0.02, 12.19, 19.71], [-6.44, 10.62, 19.7], [2.14, 15.16, 21.84], [0.0, 13.68, 21.9], [0.02, 12.46, 24.29], [-6.45, 10.68, 23.94], [4.3, 5.62, 7.33], [-2.15, 4.4, 6.61], [-2.15, 3.06, 8.87], [4.3, 7.61, 8.97], [4.3, 12.16, 11.12], [-2.15, 4.55, 11.07], [6.45, 9.13, 13.24], [4.3, 7.61, 13.24], [4.3, 6.09, 15.39], [-2.15, 4.56, 15.39], [6.45, 9.13, 17.54], [4.3, 7.61, 17.54], [4.27, 6.07, 19.64], [-2.14, 4.61, 19.68], [6.44, 9.12, 21.75], [4.27, 7.7, 21.72], [4.41, 5.75, 23.38], [-2.26, 4.11, 24.14], [5.84, 4.28, 44.38], [-3.29, 13.98, 44.59], [-4.99, 14.15, 43.27], [4.03, 5.47, 43.11], [3.44, 3.74, 41.99], [0.94, 4.11, 41.59], [4.5, 3.6, 39.72], [-1.59, 15.4, 39.33], [-5.22, 14.04, 38.18], [4.24, 5.52, 38.06], [1.74, 2.54, 36.9], [2.24, 5.02, 36.52], [5.83, 4.51, 34.62], [-3.28, 14.2, 34.23], [-5.08, 14.14, 33.07], [4.11, 5.42, 32.96], [3.44, 3.74, 31.81], [0.92, 4.1, 31.41], [4.64, 3.56, 29.59], [-1.47, 15.39, 29.04], [-5.32, 14.05, 28.18], [4.31, 5.55, 28.03], [1.73, 2.28, 26.72], [2.4, 4.75, 26.6], [1.53, 1.24, 44.38], [-7.59, 10.94, 44.59], [-0.68, 17.19, 43.27], [-0.27, 2.43, 43.11], [7.74, 6.78, 41.99], [5.24, 7.15, 41.59], [0.2, 0.56, 39.72], [-5.89, 12.36, 39.33], [-0.91, 17.09, 38.18], [-0.06, 2.48, 38.06], [6.05, 5.58, 36.9], [6.55, 8.07, 36.52], [1.53, 1.47, 34.62], [-7.58, 11.16, 34.23], [-0.78, 17.18, 33.07], [-0.2, 2.38, 32.96], [7.74, 6.78, 31.81], [5.22, 7.15, 31.41], [0.14, 0.56, 29.53], [-5.98, 12.33, 29.27], [-0.92, 17.15, 27.91], [-0.05, 2.52, 27.91], [5.98, 5.68, 26.75], [6.43, 8.23, 26.59], [0.1, 12.4, 44.38], [-0.42, 9.93, 44.59], [-2.12, 10.09, 43.27], [-1.71, 13.59, 43.11], [-2.3, 11.85, 41.99], [-4.8, 12.22, 41.59], [-1.23, 11.72, 39.72], [1.28, 11.35, 39.33], [-2.35, 9.99, 38.18], [-1.49, 13.64, 38.06], [-3.99, 10.65, 36.9], [-3.49, 13.14, 36.52], [0.09, 12.63, 34.62], [-0.41, 10.14, 34.23], [-2.21, 10.08, 33.07], [-1.63, 13.54, 32.96], [-2.3, 11.85, 31.81], [-4.82, 12.22, 31.41], [-1.2, 11.75, 29.51], [1.31, 11.38, 29.08], [-2.5, 10.04, 28.11], [-1.51, 13.63, 27.73], [-4.15, 10.44, 26.75], [-3.69, 13.08, 26.5], [-4.2, 9.35, 44.38], [-4.72, 6.88, 44.59], [2.19, 13.13, 43.27], [-6.01, 10.54, 43.11], [2.0, 14.89, 41.99], [-0.49, 15.26, 41.59], [-5.54, 8.67, 39.72], [-3.02, 8.31, 39.33], [1.96, 13.03, 38.18], [-5.8, 10.59, 38.06], [0.31, 13.7, 36.9], [0.81, 16.18, 36.52], [-4.21, 9.58, 34.62], [-4.72, 7.1, 34.23], [2.09, 13.13, 33.07], [-5.93, 10.49, 32.96], [2.0, 14.9, 31.81], [-0.51, 15.26, 31.41], [-5.52, 8.54, 29.52], [-2.99, 8.17, 29.06], [1.93, 13.02, 27.82], [-5.85, 10.55, 28.02], [0.26, 13.63, 26.47], [0.86, 16.16, 26.37], [2.97, 8.34, 44.38], [2.45, 5.87, 44.59], [0.75, 6.03, 43.27], [1.16, 9.53, 43.11], [0.57, 7.79, 41.99], [-1.93, 8.17, 41.59], [1.63, 7.66, 39.72], [4.15, 7.29, 39.33], [0.52, 5.93, 38.18], [1.38, 9.58, 38.06], [-1.12, 6.6, 36.9], [-0.62, 9.08, 36.52], [2.96, 8.57, 34.62], [2.46, 6.09, 34.23], [0.66, 6.03, 33.07], [1.24, 9.48, 32.96], [0.57, 7.8, 31.81], [-1.95, 8.16, 31.41], [1.52, 7.72, 29.52], [4.01, 7.29, 29.32], [0.61, 5.98, 27.93], [1.35, 9.6, 27.83], [-0.89, 6.77, 26.53], [-0.74, 9.37, 26.39], [-1.33, 5.3, 44.38], [-1.85, 2.83, 44.59], [5.06, 9.08, 43.27], [-3.14, 6.49, 43.11], [4.87, 10.84, 41.99], [2.38, 11.21, 41.59], [-2.67, 4.62, 39.72], [-0.16, 4.25, 39.33], [4.82, 8.97, 38.18], [-2.93, 6.54, 38.06], [3.18, 9.64, 36.9], [3.68, 12.12, 36.52], [-1.34, 5.53, 34.62], [-1.85, 3.04, 34.23], [4.96, 9.07, 33.07], [-3.07, 6.44, 32.96], [4.87, 10.84, 31.81], [2.36, 11.2, 31.41], [-2.61, 4.73, 29.5], [-0.13, 4.35, 29.12], [4.67, 9.03, 28.27], [-2.8, 6.53, 27.58], [3.2, 9.31, 26.71], [3.67, 11.78, 26.43]], "relaxed_positions_A": [[4.3, 11.7, 7.33], [-2.15, 10.49, 6.61], [-2.15, 9.14, 8.87], [-4.31, 7.61, 8.97], [-4.3, 12.16, 11.12], [-2.15, 10.63, 11.07], [-2.15, 9.13, 13.24], [-4.3, 7.61, 13.24], [4.3, 12.17, 15.39], [-2.15, 10.65, 15.39], [-2.15, 9.13, 17.54], [-4.3, 7.61, 17.54], [-4.32, 6.12, 19.72], [-2.16, 10.68, 19.68], [-2.03, 9.22, 21.83], [-4.23, 7.66, 21.88], [4.3, 11.69, 23.46], [-1.89, 10.65, 24.05], [-4.31, 11.7, 7.33], [-2.15, 16.57, 6.61], [-2.15, 15.23, 8.87], [-4.31, 13.7, 8.97], [4.3, 6.07, 11.12], [-2.15, 16.72, 11.07], [-2.15, 15.21, 13.24], [-4.3, 13.69, 13.24], [-4.3, 12.17, 15.39], [-2.15, 16.73, 15.39], [-2.15, 15.21, 17.54], [-4.3, 13.69, 17.54], [-4.33, 12.19, 19.72], [6.43, 4.6, 19.63], [-2.11, 15.17, 21.68], [-4.29, 13.65, 21.94], [-4.2, 11.8, 23.86], [-2.16, 16.45, 23.92], [-0.01, 17.79, 7.33], [2.15, 4.4, 6.61], [2.15, 3.06, 8.87], [-0.0, 1.53, 8.97], [0.0, 6.07, 11.12], [2.15, 4.55, 11.07], [2.15, 3.04, 13.24], [0.0, 1.52, 13.24], [0.0, 0.0, 15.39], [2.15, 4.56, 15.39], [2.15, 3.04, 17.54], [0.0, 1.52, 17.54], [0.01, 18.24, 19.66], [2.13, 4.53, 19.72], [2.18, 3.04, 21.94], [-0.02, 1.59, 21.76], [-0.12, 17.86, 23.35], [2.05, 4.86, 23.84], [-0.01, 5.62, 7.33], [2.15, 10.49, 6.61], [2.15, 9.14, 8.87], [-0.0, 7.61, 8.97], [0.0, 12.16, 11.12], [2.15, 10.63, 11.07], [2.15, 9.13, 13.24], [0.0, 7.61, 13.24], [0.0, 6.09, 15.39], [2.15, 10.65, 15.39], [2.15, 9.13, 17.54], [0.0, 7.61, 17.54], [0.01, 6.12, 19.76], [2.15, 10.63, 19.7], [1.98, 9.15, 21.89], [-0.09, 7.52, 22.02], [-0.41, 5.94, 24.31], [1.99, 10.74, 23.98], [-0.01, 11.7, 7.33], [-6.46, 10.49, 6.61], [-6.46, 9.14, 8.87], [-0.0, 13.7, 8.97], [0.0, 18.25, 11.12], [-6.45, 10.63, 11.07], [2.15, 15.21, 13.24], [0.0, 13.69, 13.24], [0.0, 12.17, 15.39], [-6.45, 10.65, 15.39], [2.15, 15.21, 17.54], [0.0, 13.69, 17.54], [0.02, 12.16, 19.71], [-6.45, 10.63, 19.7], [2.12, 15.14, 21.83], [-0.0, 13.66, 21.89], [0.05, 12.48, 24.32], [-6.51, 10.62, 23.98], [4.3, 5.62, 7.33], [-2.15, 4.4, 6.61], [-2.15, 3.06, 8.87], [4.3, 7.61, 8.97], [4.3, 12.16, 11.12], [-2.15, 4.55, 11.07], [6.45, 9.13, 13.24], [4.3, 7.61, 13.24], [4.3, 6.09, 15.39], [-2.15, 4.56, 15.39], [6.45, 9.13, 17.54], [4.3, 7.61, 17.54], [4.24, 6.08, 19.66], [-2.15, 4.61, 19.67], [6.42, 9.16, 21.77], [4.24, 7.71, 21.73], [4.43, 5.77, 23.39], [-2.29, 4.12, 24.15], [5.9, 4.3, 44.44], [-3.23, 14.0, 44.66], [-4.93, 14.17, 43.33], [4.09, 5.49, 43.17], [3.5, 3.75, 42.05], [1.0, 4.13, 41.65], [4.56, 3.62, 39.78], [-1.53, 15.42, 39.39], [-5.16, 14.06, 38.24], [4.3, 5.54, 38.12], [1.8, 2.56, 36.96], [2.3, 5.04, 36.58], [5.89, 4.53, 34.68], [-3.22, 14.22, 34.29], [-5.02, 14.16, 33.13], [4.17, 5.44, 33.02], [3.5, 3.76, 31.87], [0.98, 4.12, 31.47], [4.65, 3.56, 29.62], [-1.44, 15.4, 29.09], [-5.31, 14.06, 28.16], [4.3, 5.55, 28.08], [1.73, 2.26, 26.7], [2.41, 4.72, 26.63], [1.59, 1.26, 44.44], [-7.53, 10.96, 44.66], [-0.62, 17.21, 43.33], [-0.21, 2.45, 43.17], [7.8, 6.8, 42.05], [5.3, 7.17, 41.65], [0.26, 0.58, 39.78], [-5.83, 12.38, 39.39], [-0.85, 17.1, 38.24], [0.0, 2.5, 38.12], [6.11, 5.6, 36.96], [6.61, 8.09, 36.58], [1.59, 1.49, 34.68], [-7.52, 11.18, 34.29], [-0.72, 17.2, 33.13], [-0.14, 2.4, 33.02], [7.8, 6.8, 31.87], [5.28, 7.16, 31.47], [0.19, 0.59, 29.57], [-5.92, 12.34, 29.31], [-0.94, 17.19, 27.98], [-0.02, 2.53, 27.94], [5.95, 5.61, 26.75], [6.47, 8.14, 26.64], [0.16, 12.42, 44.44], [-0.36, 9.94, 44.66], [-2.06, 10.11, 43.33], [-1.65, 13.6, 43.17], [-2.24, 11.87, 42.05], [-4.74, 12.24, 41.65], [-1.18, 11.73, 39.78], [1.34, 11.37, 39.39], [-2.29, 10.0, 38.24], [-1.43, 13.65, 38.12], [-3.93, 10.67, 36.96], [-3.43, 13.16, 36.58], [0.15, 12.64, 34.68], [-0.35, 10.16, 34.29], [-2.15, 10.1, 33.13], [-1.57, 13.55, 33.02], [-2.24, 11.87, 31.87], [-4.76, 12.24, 31.47], [-1.12, 11.78, 29.58], [1.38, 11.42, 29.13], [-2.47, 10.08, 28.14], [-1.41, 13.63, 27.78], [-4.14, 10.42, 26.75], [-3.58, 12.92, 26.74], [-4.14, 9.37, 44.44], [-4.66, 6.9, 44.66], [2.25, 13.15, 43.33], [-5.95, 10.56, 43.17], [2.06, 14.91, 42.05], [-0.43, 15.28, 41.65], [-5.48, 8.69, 39.78], [-2.96, 8.32, 39.39], [2.02, 13.05, 38.24], [-5.74, 10.61, 38.12], [0.37, 13.71, 36.96], [0.87, 16.2, 36.58], [-4.15, 9.6, 34.68], [-4.66, 7.12, 34.29], [2.15, 13.14, 33.13], [-5.87, 10.51, 33.02], [2.06, 14.92, 31.87], [-0.45, 15.28, 31.47], [-5.43, 8.55, 29.6], [-2.91, 8.19, 29.09], [1.98, 13.06, 27.86], [-5.82, 10.55, 28.08], [0.33, 13.63, 26.48], [0.85, 16.18, 26.51], [3.03, 8.36, 44.44], [2.51, 5.89, 44.66], [0.81, 6.05, 43.33], [1.22, 9.55, 43.17], [0.63, 7.81, 42.05], [-1.87, 8.18, 41.65], [1.69, 7.68, 39.78], [4.21, 7.31, 39.39], [0.58, 5.95, 38.24], [1.44, 9.6, 38.12], [-1.07, 6.61, 36.96], [-0.56, 9.1, 36.58], [3.02, 8.59, 34.68], [2.52, 6.1, 34.29], [0.71, 6.04, 33.13], [1.3, 9.5, 33.02], [0.63, 7.82, 31.87], [-1.89, 8.18, 31.47], [1.59, 7.73, 29.57], [4.08, 7.3, 29.36], [0.66, 6.0, 27.96], [1.4, 9.62, 27.9], [-0.84, 6.77, 26.55], [-0.68, 9.35, 26.48], [-1.27, 5.32, 44.44], [-1.79, 2.84, 44.66], [5.11, 9.1, 43.33], [-3.08, 6.51, 43.17], [4.93, 10.85, 42.05], [2.44, 11.23, 41.65], [-2.61, 4.64, 39.78], [-0.1, 4.27, 39.39], [4.88, 8.99, 38.24], [-2.87, 6.56, 38.12], [3.24, 9.66, 36.96], [3.74, 12.14, 36.58], [-1.28, 5.55, 34.68], [-1.79, 3.06, 34.29], [5.02, 9.09, 33.13], [-3.01, 6.46, 33.02], [4.93, 10.86, 31.87], [2.42, 11.22, 31.47], [-2.57, 4.73, 29.55], [-0.07, 4.35, 29.15], [4.73, 9.02, 28.27], [-2.72, 6.54, 27.64], [3.23, 9.33, 26.74], [3.75, 11.79, 26.55]], "largest_force_eV_per_A": 0.026}, "run_times": ["structure search with the learned potential PET-MAD and D3 (252 atoms): 449 s on 16 vCPUs (AMD EPYC).", "r²SCAN+rVV10 potentials and edges of a bulk crystal in our DFT code, 2 runs (2 to 12 atoms): 4 to 7 s each on 16 vCPUs (AMD EPYC).", "HSE06 band edges of a bulk crystal in our DFT code, 2 runs (2 to 12 atoms): 13 to 26 s each on 16 vCPUs (AMD EPYC, Intel Xeon).", "r²SCAN+rVV10 relaxation of a slab in our DFT code, 3 runs (108 to 252 atoms): 191 to 2,620 s each on 16 vCPUs (AMD EPYC, Intel Xeon).", "r²SCAN+rVV10 single point of a slab in our DFT code, 3 runs (108 to 252 atoms): 111 to 890 s each on 16 vCPUs (AMD EPYC, Intel Xeon)."]}